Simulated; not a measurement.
{"formula": "Ba4Rh3NbO12", "space_group": "R-3m", "property": "Bader charges", "method": {"name": "r²SCAN, with Bader's analysis of the density", "program": "our DFT code", "known_error": "In our tests on over 100 crystals, our DFT code's and VASP's mean charges of an element differed by 0.01 e in the median, and by about 0.3 e at most, in perchlorates, where our DFT code's match a calculation with all the electrons."}, "notes": ["Sites are numbered by element in the order of the structure's list, and are given only where an element's atoms differ by 0.05 e or more.", "A Bader charge is not an oxidation state: in a salt it's usually smaller, and in an alloy it also counts how the atoms share the space.", "Our own script averages the atoms' charges, and gives any maximum of the density on a bond between two like atoms of a non-metal or metalloid to those atoms.", "Electrons between the atoms, as in an electride, count as an atom's unless the density has a maximum there."], "structure": {"cell": {"a": 5.776, "c": 28.353}, "sites": [["Ba", "6c", 0, 0, 0.2137], ["Ba", "6c", 0, 0, 0.3709], ["Rh", "3a", 0, 0, 0], ["Rh", "6c", 0, 0, 0.087], ["Nb", "3b", 0, 0, 0.5], ["O", "18h", 0.1584, 0.8416, 0.9565], ["O", "18h", 0.1636, 0.8364, 0.5398]], "relaxed_in": "r²SCAN", "starting_structure": "a guess, made by putting other elements into another crystal's structure, and relaxing or resizing it with learned potentials"}, "values": {"mean_charges_e": {"Ba": 1.62, "Rh": 1.47, "Nb": 2.79, "O": -1.14}, "charges_of_unlike_sites_e": {"O1": -1.06, "O2": -1.22}, "mean_basin_volumes_Å3": {"Ba": 21.7, "Rh": 10.6, "Nb": 8.9, "O": 12.1}}, "ground_state": {"method": "r²SCAN", "program": "our DFT code", "energy_above_hull_meV_per_atom": 0, "magnetic_order": "none"}, "notes_on_the_results": {"notes": ["The remaining notes are on the crystal's structure and ground state.", "The ground state's Fermi level lies about 0.3 eV below a gap of about 1.6 eV, with 2 holes between them for every 20 atoms."]}, "run_times": {"this_property": ["Our DFT code, r²SCAN single point with Bader charges (20 atoms, 392 k-points): 14 s on 16 vCPUs (AMD EPYC)."]}}